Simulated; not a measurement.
{"formula": "CuCo4GaS8", "space_group": "F-43m", "property": "surface energy and band edges", "of": {"face": "(1 1 1)", "terminations": ["Co, with Cu at 0.64 Å beneath it as cut", "Ga, with 3 S at 0.76 Å beneath it as cut"]}, "method": {"name": "r²SCAN on a slab", "program": "dft"}, "notes": ["The cut breaks 7.6 Co–S (2.29 Å), 2.5 Cu–S (2.29 Å) and 2.5 Ga–S (2.29 Å) bonds per nm², for the two new faces together.", "The slab's two sides differ, so its energy and stress are their means, and any pair of numbers is in the order of the terminations.", "The slab is bare and stoichiometric. A learned potential (PET-OMat) chose its cut.", "The remaining notes are on the crystal's structure and ground state.", "r²SCAN puts Cu's and Ag's filled d levels too high, so such a compound's gap is typically 0.6 to 1.1 eV too narrow, and can close."], "caution": "Some of these results are doubtful; see the notes after them.", "structure": {"cell": {"a": 9.534}, "sites": [["Cu", "4a", 0, 0, 0], ["Co", "16e", 0.6277, 0.6277, 0.6277], ["Ga", "4c", 0.25, 0.25, 0.25], ["S", "16e", 0.3886, 0.3886, 0.3886], ["S", "16e", 0.8615, 0.8615, 0.8615]], "relaxed_in": "r²SCAN", "starting_structure": "a guess, made by putting other elements into another crystal's structure, and relaxing or resizing it with learned potentials", "slab": {"atoms": 42, "thickness_A": 16.5, "surface_cell": {"a": 6.74, "b": 6.74, "gamma": 120.0}}}, "values": {"mean_surface_energy_J_per_m2": null, "ionisation_energy_eV": null, "electron_affinity_eV": null}, "ground_state": {"method": "r²SCAN", "program": "dft", "energy_above_hull_meV_per_atom": 0, "magnetic_order": "none"}, "notes_on_the_results": {"notes": ["As cut, the slab has an electric field inside, from a polar cut or from charge that passes between its sides, and it wasn't relaxed. Another termination of this face needn't have one. Such a field tilts a slab's levels, and makes its energy depend on its thickness. So its figures are unreliable, and none is given as a value."], "on_the_method": {"known_error": "None applies, since it gives no value."}}, "run_times": {"this_property": ["The learned potential PET-OMat, first guess at the structure, which DFT may not use (14 atoms): 8 s on 4 vCPUs (AMD EPYC).", "The learned potential PET-OMat, screening and relaxations of candidate slabs, 5 runs (at most 128 atoms): from 79 s (1 face) to 4.3 min (7 faces) on 16 vCPUs, summing to 13 min.", "r²SCAN single point, 27 runs: from 17 s (14 atoms, 180 k-points) to 12 min (126 atoms, 36 k-points, cell with vacuum) on 16 vCPUs, summing to 62 min.", "r²SCAN single point, 8 runs (14 atoms): from 15 s (150 k-points) to 5.7 min (1,035 k-points) on 4 vCPUs (AMD EPYC), summing to 15 min.", "r²SCAN relaxation in a fixed cell, 8 runs (cell with vacuum): from 45 s (56 atoms, 12 k-points, 5 steps) to 3.5 min (84 atoms, 24 k-points, 5 steps) on 16 vCPUs (AMD EPYC), summing to 14 min.", "r²SCAN single point with band energies (140 atoms, 15 k-points, bands at 14 k-points, cell with vacuum): 8.2 min on 16 vCPUs (AMD EPYC).", "r²SCAN single point with band energies, 2 runs (14 atoms, bands at 1 k-point): 5 s (4×4×4 k-mesh) and 5 s (5×5×5 k-mesh) on 4 vCPUs (AMD EPYC).", "HSE06 single point with band energies (14 atoms, 4×4×4 k-mesh, bands at 3 k-points): 39 s on 16 vCPUs (AMD EPYC).", "HSE06 single point, 3 runs (cell with vacuum): from 3.6 min (56 atoms, 9 k-points) to 6.0 min (84 atoms, 6 k-points) on 16 vCPUs (AMD EPYC), summing to 14 min.", "Together these used 31 vCPU-hours.", "These runs were for 8 cuts of its faces together."]}}